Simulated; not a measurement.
{"material": "Pm-3m TmTl(111) on Pnma Ca₂Sn(100)", "family": "metals on semiconductors and insulators", "design": {"substrate": "Ca2Sn", "film": "TmTl", "fit": 1}, "method": "One abrupt interface between two stoichiometric slabs in vacuum, at 0 K, with the film strained to the substrate. Indices are on the axes of each space group's standard setting. Each crystal was relaxed beforehand in r²SCAN+rVV10 in VASP. The learned potential PET-MAD ranked its faces and endings, and with D3 chose the arrangement, and but for magnetic metals and some other magnets set the film's thinning and inner displacements and each slab's far face, which DFT holds as they are. r²SCAN+rVV10 in our DFT code (PAW, 480 eV, dipole correction) relaxed up to 6 Å on each side of the interface, and the same atoms of each slab alone, for up to three pairs of endings. The values are those of the pair with the highest work of separation less the cost of its two cuts, which is the potential's less what the bare slabs gain in DFT. Band edges are those of the unstrained bulk crystals in HSE06, plus any spin–orbit shift from r²SCAN in VASP, lined up by the atoms' potentials in each slab's middle, and followed to the interface along any field there.", "check_against_measurements": {"summary": "The barriers were compared with published measurements on 249 pairs, whatever face was measured and with a pair's two barriers related by its measured gap, and were 0.45 eV off for electrons and 0.53 for holes (root mean square), with the largest misses on wide gaps. Their differences between two substrates under one metal beat predicting none, though for electrons only narrowly without the gaps of over 5 eV, but those between two metals on one substrate didn't: they were 0.44 eV off against 0.38, though 70% of those measured at 0.2 eV or more had the right sign. The works were compared with those of 62 pairs, mostly from liquid drops on ceramics or glass and then raised by 28% (the median by which the solid metals' calculated surface energies exceed their liquids' measured surface tensions), and were 0.76 J/m² too high on average, most of all on nitrides, SiC and diamond, and their differences were worse than predicting none (1.04 against 0.54 J/m²). The dipole is unchecked. Where two metals' barriers were calculated to differ by 0.65 eV or more, the measured difference was typically a third of that, so a ranking of metals is the calculation's, and may not hold in real contacts. The 25 electron barriers that were calculated at 0.6 eV or less, with 1.5 eV or more for holes, were 0.5 eV too low on average. About a fifth of the library was added after this comparison: most of its magnets, ordered alloys and semimetals, every crystal of over 24 atoms, and those with Pr, Nd or a noble gas. Eleven electron barriers with those metals, seven of them Cr's, were then 0.77 eV off, or 0.43 without Cr on BN, which was 2.2 eV too low. Three more were stopped unfinished.", "properties": {"electron barrier": {"bar": "missed, with an error in a change of substrate of 0.63 eV, against a bar of 0.40 and 1.31 for predicting no change", "least_change_taken_as_resolved": "0.65 eV"}, "hole barrier": {"bar": "missed, with an error in a change of substrate of 0.80 eV, against a bar of 0.40 and 1.71 for predicting no change", "least_change_taken_as_resolved": "0.8 eV"}}, "failed": {"a barrier's change between two metals on one substrate": "an error of 0.44 eV, against a bar of 0.40 and 0.38 for predicting no change", "work of separation": "an error in a change of 1.04 J/m², against a bar of 0.45 and 0.54 for predicting no change"}}, "known_limit": "Against measurements of liquid metals on crystals with a gap, this method's works of separation did worse than predicting no change. They are those of ideal, clean faces, and can be many times the measured ones, above all on diamond, SiC and nitrides. Where our DFT code holds a lanthanide's 4f shell in the core, it uses pslibrary's PAW files with an added f projector. That projector was set by agreement with VASP, so a repeat in VASP isn't wholly independent.", "warnings": ["The 4f electrons of Tm are held in the core, as for a trivalent atom, by pslibrary's PAW files with an added f projector that was set by agreement with VASP.", "Nothing tests how far the two crystals would react in time, or whether this interface could be grown. Other faces, endings or oxygen contents can give very different values."], "caution": "Some of these results are doubtful; see the notes after them.", "substrate": {"formula": "Ca2Sn", "space_group": "Pnma", "lattice_lengths_A": [7.907, 5.04, 9.531], "face": "(100)", "cells_in_the_ending": 1, "outer_planes_before_relaxing": "Ca, Ca at 1.1 Å, Sn₂ at 1.8 Å, Ca at 2.5 Å", "on_the_relaxed_bare_face": "each element's outermost atom lies at a depth of 0.0 Å for Ca and 1.1 Å for Sn", "hse06_gap_eV": 0.38, "r2scan_rvv10_gap_without_spin_orbit_coupling_eV": 0.31, "spin_orbit_coupling_included": true, "bare_ionisation_energy_eV": 2.44, "bare_electron_affinity_eV": 2.06}, "film": {"formula": "TmTl", "space_group": "Pm-3m", "lattice_lengths_A": [3.707, 3.707, 3.707], "face": "(111)", "cells_in_the_ending": 1, "outer_planes_before_relaxing": "Tm, Tl at 1.1 Å, Tm at 2.1 Å", "on_the_relaxed_bare_face": "each element's outermost atom lies at a depth of 0.0 Å for Tm and 0.5 Å for Tl", "note": "The lattice lengths are the unstrained crystal's, and the bare levels the strained film's.", "bare_work_function_eV": 3.0}, "fit": "2 cells of TmTl(111) on 1 of Ca₂Sn(100), with [10-1] along [010], in 48.0 Å² and 60 atoms; the film is strained by +5.0% and −3.9% in the plane and −0.2% along its normal", "values": {"electron_barrier_eV": 0.32, "hole_barrier_eV": 0.06, "work_of_separation_J_per_m2": 1.64, "shortest_distance_across_A": 3.08, "interface_dipole_eV": 0.62}, "standard_errors": {"electron_barrier_eV": 0.2, "hole_barrier_eV": 0.2, "interface_dipole_eV": 0.2}, "definitions": {"electron_barrier_eV": "The substrate's conduction edge less the Fermi level.", "hole_barrier_eV": "The Fermi level less the substrate's valence edge.", "work_of_separation_J_per_m2": "The energy to part the interface into two relaxed slabs, with the film still strained.", "shortest_distance_across_A": "The shortest distance between an atom of the substrate and one of the film.", "interface_dipole_eV": "How far joining raises the film's levels against the substrate's, from where a common vacuum level puts them.", "standard_errors": "Rough allowances for tied endings, a field in a slab, charge in r²SCAN's bands or a semimetal's gap on the k-mesh. They aren't statistical, and leave out the method's own error."}, "search": ["the learned potential PET-MAD, with D3's dispersion, relaxed 32 placings of 2 pairs of endings, and has a work of separation of 1.62 J/m² for this one", "Ca₂Sn ends, before relaxing and in one cell of its face, in Ca, Ca at 1.1 Å, Sn₂ at 1.8 Å, Ca at 2.5 Å", "TmTl ends, before relaxing and in one cell of its face, in Tm, Tl at 1.1 Å, Tm at 2.1 Å", "the potential has no spin, and was given Y in place of Tm"], "other_endings": ["in the same DFT with TmTl ending in Tl, Tm at 1.1 Å, Tl at 2.1 Å, which ranks 0.34 J/m² behind: electron barrier 0.17 eV, hole barrier 0.21 eV, dipole +1.95 eV and work of separation 1.29 J/m², with a bare work function of 4.18 eV for TmTl and Tl–Ca nearest across (its joined cell's furthest atom, of Ca, moved 0.67 Å)"], "bonding": "shortest distance across 3.08 Å (Tm–Sn, the film's atom first); contacts within 1.17 times their covalent radii and 0.7 Å of both atoms' shortest: Tm–Sn 4.2 per nm² at 3.08–3.15 Å, Tl–Ca 6.2 per nm² at 3.17–3.50 Å, Tm–Ca 14.6 per nm² at 3.45–3.84 Å", "structure": {"cell_A": [[5.04, 0.0, 0.0], [0.0, 9.531, 0.0], [0.0, 0.0, 50.4]], "symbols": "Ca Ca Sn Sn Ca Ca Ca Ca Sn Sn Ca Ca Ca Ca Sn Sn Ca Ca Ca Ca Sn Sn Ca Ca Ca Ca Sn Sn Ca Ca Ca Ca Sn Sn Ca Ca Tl Tm Tl Tm Tl Tm Tl Tm Tl Tm Tl Tm Tl Tm Tl Tm Tl Tm Tl Tm Tl Tm Tl Tm", "substrate_atoms": 36, "positions_from_the_learned_potential_A": [[1.26, 7.79, 7.16], [1.26, 4.0, 7.65], [3.78, 5.95, 8.3], [1.26, 1.11, 8.71], [3.78, 9.01, 9.4], [3.79, 3.03, 10.29], [1.26, 6.54, 10.75], [1.26, 0.69, 11.85], [3.78, 8.49, 12.55], [1.26, 3.72, 12.56], [3.78, 5.44, 13.29], [3.78, 1.75, 14.35], [1.26, 7.78, 14.71], [1.26, 4.09, 15.77], [3.78, 5.81, 16.51], [1.26, 1.04, 16.51], [3.78, 8.85, 17.24], [3.78, 3.01, 18.31], [1.26, 6.52, 18.67], [1.26, 0.68, 19.73], [3.78, 8.49, 20.46], [1.26, 3.72, 20.47], [3.78, 5.44, 21.2], [3.78, 1.75, 22.26], [1.26, 7.78, 22.62], [1.26, 4.09, 23.68], [3.78, 5.81, 24.41], [1.26, 1.04, 24.42], [3.78, 8.86, 25.08], [3.78, 2.95, 26.1], [1.26, 6.58, 26.53], [1.26, 0.57, 27.68], [3.78, 8.48, 28.2], [1.26, 3.7, 28.26], [3.77, 5.53, 29.04], [3.78, 1.99, 29.76], [1.26, 7.87, 43.24], [3.78, 6.17, 42.29], [1.26, 4.49, 41.36], [1.26, 7.62, 40.03], [3.79, 5.99, 38.96], [1.26, 4.31, 37.83], [1.26, 7.49, 36.76], [3.78, 5.73, 35.64], [1.26, 4.01, 34.6], [1.26, 7.16, 33.46], [3.78, 5.41, 32.25], [1.26, 3.88, 31.43], [3.78, 3.11, 43.24], [1.26, 1.41, 42.29], [3.78, 9.26, 41.36], [3.78, 2.86, 40.03], [1.27, 1.22, 38.96], [3.78, 9.08, 37.83], [3.78, 2.72, 36.76], [1.26, 0.97, 35.62], [3.78, 8.78, 34.57], [3.78, 2.22, 33.43], [1.26, 0.71, 31.88], [3.78, 8.44, 31.3]], "relaxed_positions_A": [[1.26, 7.79, 7.16], [1.26, 4.0, 7.65], [3.78, 5.95, 8.3], [1.26, 1.11, 8.71], [3.78, 9.01, 9.4], [3.79, 3.03, 10.29], [1.26, 6.54, 10.75], [1.26, 0.69, 11.85], [3.78, 8.49, 12.55], [1.26, 3.72, 12.56], [3.78, 5.44, 13.29], [3.78, 1.75, 14.35], [1.26, 7.78, 14.71], [1.26, 4.09, 15.77], [3.78, 5.81, 16.51], [1.26, 1.04, 16.51], [3.78, 8.85, 17.24], [3.78, 3.01, 18.31], [1.26, 6.52, 18.67], [1.26, 0.68, 19.73], [3.78, 8.49, 20.46], [1.26, 3.72, 20.47], [3.78, 5.44, 21.2], [3.78, 1.75, 22.26], [1.26, 7.78, 22.62], [1.26, 4.09, 23.68], [3.78, 5.81, 24.41], [1.26, 1.04, 24.42], [3.78, 8.86, 25.14], [3.78, 2.98, 26.14], [1.26, 6.55, 26.58], [1.26, 0.58, 27.72], [3.78, 8.48, 28.26], [1.26, 3.7, 28.36], [3.78, 5.53, 29.12], [3.78, 2.01, 29.82], [1.26, 7.9, 43.12], [3.78, 6.2, 42.18], [1.26, 4.52, 41.25], [1.26, 7.65, 39.92], [3.78, 6.01, 38.85], [1.26, 4.34, 37.71], [1.26, 7.51, 36.65], [3.78, 5.73, 35.56], [1.26, 3.99, 34.59], [1.26, 7.17, 33.43], [3.78, 5.41, 32.29], [1.26, 3.88, 31.5], [3.78, 3.13, 43.12], [1.26, 1.43, 42.18], [3.78, 9.29, 41.25], [3.78, 2.88, 39.92], [1.26, 1.25, 38.85], [3.78, 9.1, 37.71], [3.78, 2.75, 36.65], [1.26, 0.96, 35.58], [3.78, 8.8, 34.5], [3.78, 2.2, 33.41], [1.26, 0.7, 31.87], [3.78, 8.44, 31.34]], "largest_force_eV_per_A": 0.022}, "notes_on_the_results": {"warnings": ["The Fermi level has reached r²SCAN's own valence band, whose carriers hold it back, so the barriers are less sure. The edges are read just behind the relaxed atoms."]}, "run_times": ["structure search with the learned potential PET-MAD and D3 (60 atoms): 88 s on 16 vCPUs (AMD EPYC).", "r²SCAN+rVV10 potentials and edges of a bulk crystal in our DFT code (12 atoms): 7 s on 16 vCPUs (AMD EPYC).", "HSE06 band edges of a bulk crystal in our DFT code (12 atoms): 13 s on 16 vCPUs (AMD EPYC).", "r²SCAN+rVV10 relaxation of a slab in our DFT code, 5 runs (24 to 60 atoms): 34 to 171 s each on 16 vCPUs (AMD EPYC, Intel Xeon).", "r²SCAN+rVV10 single point of a slab in our DFT code, 5 runs (24 to 60 atoms): 25 to 183 s each on 16 vCPUs (AMD EPYC, Intel Xeon)."]}